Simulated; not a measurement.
{"formula": "TaWMn4", "space_group": "P-3m1", "property": "pair of antisites", "of": {"defect": "Ta and W on each other's sites", "charge": 0}, "method": {"name": "r²SCAN supercell, relaxed in a fixed cell", "program": "dft", "known_error": "It wasn't checked against measurement; in our tests larger cells changed it by up to 0.52 eV, and may change it by more where the two atoms aren't neighbours or leave their sites."}, "notes": ["Two nearby atoms of unlike elements, from among Mn, Ta and W, were exchanged in an antiferromagnetic supercell of 48 atoms that repeats every 9.3 Å, and all atoms were relaxed in the fixed cell.", "An element's sites are numbered in the order in which the structure lists them.", "The values leave out spin–orbit coupling.", "The remaining notes are on the crystal's structure and ground state.", "A non-collinear magnetic order, of which none was calculated, may be lower.", "r²SCAN can give a metal moments that are too large, or that the real one lacks, and can choose the wrong order."], "caution": "Some of these results are doubtful; see the notes after them.", "values": {"energy_to_exchange_two_nearby_atoms_eV": -0.08}, "structure": {"cell": {"a": 4.923, "c": 7.877}, "sites": [["Ta", "2d", "1/3", "2/3", 0.0749], ["W", "2d", "1/3", "2/3", 0.4356], ["Mn", "1a", 0, 0, 0], ["Mn", "1b", 0, 0, 0.5], ["Mn", "6i", 0.1726, 0.8274, 0.7476]], "relaxed_in": "r²SCAN", "starting_structure": "a guess, made by putting other elements into another crystal's structure, and relaxing or resizing it with learned potentials"}, "ground_state": {"method": "r²SCAN", "program": "dft", "energy_above_hull_meV_per_atom": 59, "magnetic_order": "antiferromagnetic"}, "notes_on_the_results": {"notes": ["The cheapest pair is Ta–W (2.84 Å), whose exchange takes −0.08 eV. Since that is below zero, the crystal is lower with some atoms exchanged than in this order.", "The mean distance to the atoms that were nearest to each site goes from 2.88 to 2.87 Å with W on Ta's site (2 Ta and 12 Mn) and from 2.88 to 2.89 Å with Ta on W's site (4 W and 12 Mn, which end at 2.81 to 3.11 Å).", "It has a net moment of 0.19 μB.", "A learned potential (PET-OMat) gave DFT its first guesses, and found no other low minimum by pushing the atoms around this pair, leaving aside any in which it goes back. Also relaxed: Mn1–W (4.47 Å), 0.41 eV higher; Mn2–W (2.88 Å), 0.44 eV higher; Mn2–W (2.90 Å), 0.47 eV higher; Mn1–W (4.45 Å), 0.47 eV higher; Mn3–W (2.83 Å), 0.90 eV higher; Mn3–W (2.81 Å), 0.90 eV higher; Mn3–W (2.86 Å), 0.93 eV higher; Mn3–W (2.87 Å), 0.94 eV higher; Mn3–W (2.82 Å), 1.04 eV higher; Mn2–Ta (4.41 Å), 1.05 eV higher; Mn2–Ta (4.39 Å), 1.15 eV higher. That comparison is only on the relaxation's coarser k-points. Further pairs were relaxed only with that potential, which puts Mn3–Ta (2.85 Å), another Mn3–Ta (2.85 Å), Mn1–Ta (2.94 Å) and 4 more higher, though it can misrank them.", "The remaining notes are on the crystal's structure and ground state.", "In its magnetic order, a distortion strains the crystal by up to 0.8% and shifts atoms by up to 0.06 Å, which is averaged out in the structure that is given."]}, "run_times": {"this_property": ["The learned potential PET-OMat, relaxations of a supercell with an antisite pair (48 atoms, 19 defect positions): 36 s on 16 vCPUs (AMD EPYC).", "r²SCAN relaxation in a fixed cell, 18 runs (48 atoms, 3×3×3 k-mesh, spin-polarised): from 67 s (5 steps) to 4.6 min (6 steps) on 16 vCPUs, summing to 53 min.", "r²SCAN single point, 40 runs (spin-polarised): from 13 s (24 atoms, 54 k-points) to 6.8 min (48 atoms, 245 k-points) on 16 vCPUs, summing to 64 min.", "Together these used 31 vCPU-hours.", "Its runs, timed or not, include those on the perfect crystal."]}}